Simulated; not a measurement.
{"property": "nucleation of a metal on a surface: a small cluster, flat against heaped", "metal": "Ta", "atoms": 6, "substrate": "Cu(100)", "series": ["Ta clusters on Cu(100), by the number of atoms", "Clusters of 6 atoms on Cu(100), by the metal", "Clusters of 6 Ta atoms, by the substrate"], "slab": "The slab was cut from the bulk crystal, and its lowest 32 atoms are held. Its cell has 80 atoms.", "method": "Plane-wave PAW DFT, with a dipole correction, a 3×3 k-mesh and 0.15 eV of Gaussian smearing, from which the energies are extrapolated to none. r²SCAN+rVV10 (cutoff 450 eV) chose the structures. RPBE (420 eV) and PBEsol (420 eV) relaxed those again wherever they give a value, with no wider search. Each of these has its own lattice constant. In the DFT code each final energy had a search for lower electronic states with collinear spins, which doesn't try every magnetic order. There is no spin–orbit, zero-point or thermal term, and no vibrations were calculated. The free atom is in each method's lowest state, which needn't be the real atom's.", "search": "The learned potentials PET-MAD-S v1.6.0 and PET-OMat-S v1.0.0 (with D3) relaxed 200 random, grown and altered starts, and any that split or came within 4.3 Å of its periodic image was dropped. r²SCAN+rVV10 at 450 eV on a 2×2 k-mesh shifted off Γ began to relax 12 of their low structures, and went on with 3, of which 3 had the full settings. A potential also chose some of the relaxations' steps, but every structure here ends on DFT's own forces (at most 0.06 eV/Å, or 0.08 in the other relaxed methods).", "definitions": "A cluster is heaped if an atom sits on top of others, or stands over 1.2 Å above one and clearly further from the slab, so an upright one counts. Any other is called flat, and can be tilted, puckered or even three-dimensional. Either may be a saddle. One under which a bond of the slab has parted counts apart, as reacted. Reactions, alloying and defects weren't searched for. But for their difference, the energies are of the lower of flat and heaped, and a positive binding is a gain.", "known_errors": "This method missed our own marks against measurements. In r²SCAN+rVV10, dimers' binding on metals had a median error of 47% (0.09 eV; always guessing the measured median gives 34%), too strong in 6 of 14, with the right sign in 10 of 11 changes over 0.1 eV. Lone atoms' binding, nearly all on metals, had a median error of 26% (0.53 eV; always guessing the measured median gives 15%), too strong in 21 of 26, with the right sign in 48 of 62 changes over 0.1 eV. Whether the flat cluster of six is the lower gave the observed wetting in 50 of 59 pairs, and wrongly said 'wets' in 9 and 'does not wet' in 0, while guessing that metals alone are wetted gets 50. No nitride, silica or passivated face was among these. A search of twice the effort from another seed, on 25 random pairs of this sort, ended over 0.1 eV lower for 8 of 129 structures and as much higher for 1 (by at most 1.2 eV, or 11% of that one's binding against free atoms). It found 6 forms that the first hadn't, and missed 3. With a denser mesh (and a metal one layer thicker) or a wider sheet, the binding per atom of 12 clusters of four against free atoms moved by at most 0.09 eV (2%). Heaped less flat moved by at most 0.11 eV (10% of its mean size), but for one case whose new search missed the lowest heap, by 2.0 eV.", "doubts": ["Some of these results are doubtful; see the notes after them."], "energies_eV": {"heaped less flat, for the whole cluster (positive if flat is lower)": {"r²SCAN+rVV10": 0.11, "RPBE": -0.06, "PBEsol": 0.23}, "binding per atom, against lone adatoms": {"r²SCAN+rVV10": 1.97, "RPBE": 1.98, "PBEsol": 2.0}, "binding of the last atom, against a lone adatom": {"r²SCAN+rVV10": 2.36, "RPBE": 1.98, "PBEsol": 2.37}, "energy per atom over the bulk metal": {"r²SCAN+rVV10": 1.74, "RPBE": 1.68, "PBEsol": 1.68}, "binding per atom, against free atoms": {"r²SCAN+rVV10": 6.57, "RPBE": 5.79, "PBEsol": 7.25}, "binding against two clusters, of 4 and 2 atoms": {"r²SCAN+rVV10": 2.3, "RPBE": 2.14, "PBEsol": 2.28}, "binding against two clusters, of 3 and 3 atoms": {"r²SCAN+rVV10": 2.62, "RPBE": 2.41, "PBEsol": 2.61}}, "agreement_on_the_sign": {"heaped less flat, for the whole cluster (positive if flat is lower)": "the methods disagree", "binding per atom, against lone adatoms": "all 3 methods agree"}, "reacted_over_the_lowest_intact_in_r²SCAN+rVV10_eV": -0.49, "structures_in_r²SCAN+rVV10": {"surface_cell_ang": [[10.07, 0.0], [0.0, 10.07]], "flat": {"shape": "planar", "raised_atoms": 0, "distances_between_neighbours_ang": [2.46, 2.46, 2.53, 2.53, 2.58, 2.58, 2.66, 2.96, 2.96], "each_atom's_nearest_in_the_slab_ang": ["Cu 2.66, Cu 2.68, Cu 2.79, Cu 3.00", "Cu 2.51, Cu 2.54, Cu 2.64, Cu 2.85", "Cu 2.54, Cu 2.68, Cu 2.73, Cu 2.90", "Cu 2.66, Cu 2.68, Cu 2.79, Cu 3.00", "Cu 2.51, Cu 2.54, Cu 2.64, Cu 2.85", "Cu 2.54, Cu 2.68, Cu 2.73, Cu 2.90"], "heights_over_the_clean_slab's_highest_atom_but_H_ang": [2.14, 1.87, 2.07, 2.14, 1.87, 2.07], "largest_move_of_a_slab_atom_but_H_ang": 0.17, "bader_charge_e": 1.96, "atoms'_Hirshfeld_moments_muB": [0.0, 0.0, 0.0, 0.0, 0.0, 0.0], "moment_of_the_cell_muB": 0.0, "work_function_eV": 3.85, "binding_within_the_cluster_lifted_off_and_frozen_eV": 22.51, "binding_of_that_frozen_cluster_to_the_slab_eV": 16.9, "distance_to_its_periodic_image_ang": 5.0, "atoms_from_its_middle_ang": ["Ta -0.32 1.29 0.11", "Ta -2.83 1.42 -0.16", "Ta -2.23 -0.96 0.04", "Ta 0.32 -1.29 0.11", "Ta 2.84 -1.42 -0.16", "Ta 2.23 0.96 0.04"], "nearest_slab_atoms_ang": ["Cu 3.91 -2.61 -2.09", "Cu -3.91 2.61 -2.09", "Cu -3.82 -0.04 -1.98", "Cu 3.82 0.04 -1.98", "Cu 1.24 -0.04 -2.07", "Cu -1.24 0.04 -2.07", "Cu -1.33 2.63 -1.95", "Cu 1.33 -2.63 -1.95", "Cu 1.20 2.51 -1.88", "Cu -1.20 -2.51 -1.88", "Cu 3.71 2.51 -1.92", "Cu -3.71 -2.51 -1.92"]}, "heaped": {"shape": "three-dimensional", "raised_atoms": 1, "distances_between_neighbours_ang": [2.6, 2.6, 2.65, 2.67, 2.67, 2.68, 2.74, 2.74, 2.77, 2.77], "each_atom's_nearest_in_the_slab_ang": ["Cu 2.56, Cu 2.63, Cu 2.63, Cu 2.70", "Cu 2.56, Cu 2.63, Cu 2.63, Cu 2.70", "Cu 2.61, Cu 2.61, Cu 2.62, Cu 2.71", "Cu 2.89", "Cu 2.48, Cu 2.57", "Cu 2.48, Cu 2.57"], "heights_over_the_clean_slab's_highest_atom_but_H_ang": [1.95, 1.95, 1.99, 3.24, 2.01, 2.01], "largest_move_of_a_slab_atom_but_H_ang": 0.63, "bader_charge_e": 2.06, "atoms'_Hirshfeld_moments_muB": [0.0, 0.0, 0.0, 0.0, 0.0, 0.0], "moment_of_the_cell_muB": 0.0, "work_function_eV": 3.68, "binding_within_the_cluster_lifted_off_and_frozen_eV": 23.54, "binding_of_that_frozen_cluster_to_the_slab_eV": 15.76, "distance_to_its_periodic_image_ang": 5.8, "atoms_from_its_middle_ang": ["Ta -1.04 2.02 -0.24", "Ta 2.02 -1.04 -0.24", "Ta 1.71 1.71 -0.20", "Ta 0.03 0.03 1.05", "Ta -0.42 -2.30 -0.18", "Ta -2.30 -0.42 -0.18"], "nearest_slab_atoms_ang": ["Cu 0.80 -2.08 -2.33", "Cu -2.08 0.80 -2.33", "Cu 3.31 -2.01 -2.22", "Cu -2.01 3.32 -2.22", "Cu -1.82 -1.82 -2.28", "Cu 3.08 0.52 -2.08", "Cu 0.52 3.08 -2.08", "Cu 0.25 0.25 -1.82", "Cu 3.08 3.08 -2.09", "Cu -4.49 0.60 -2.07", "Cu 0.60 -4.49 -2.07", "Cu -4.28 -1.86 -2.09", "Cu -1.86 -4.28 -2.09"]}, "reacted": {"shape": "three-dimensional", "distances_between_neighbours_ang": [2.48, 2.54, 2.55, 2.62, 2.65, 2.76, 2.77, 2.81, 2.83, 3.0], "each_atom's_nearest_in_the_slab_ang": ["Cu 2.64, Cu 2.69, Cu 2.72, Cu 2.73", "Cu 2.47, Cu 2.47, Cu 2.66", "Cu 3.18, Cu 3.31", "Cu 2.49, Cu 2.52, Cu 2.65, Cu 2.68, Cu 2.71, Cu 2.77", "Cu 2.48, Cu 2.49", "Cu 2.62, Cu 2.67, Cu 2.74, Cu 2.77"], "heights_over_the_clean_slab's_highest_atom_but_H_ang": [2.04, 1.99, 3.04, 0.52, 2.04, 2.05], "slab_bonds_parted": {"Cu–Cu": 6}, "largest_move_of_a_slab_atom_but_H_ang": 2.7, "bader_charge_e": 2.48, "atoms'_Hirshfeld_moments_muB": [0.0, 0.0, 0.0, 0.0, 0.0, 0.0], "moment_of_the_cell_muB": 0.0, "work_function_eV": 3.68, "distance_to_its_periodic_image_ang": 5.5, "atoms_from_its_middle_ang": ["Ta -1.79 -1.26 0.10", "Ta 0.65 -2.31 0.05", "Ta 0.48 -0.06 1.10", "Ta 1.70 0.09 -1.43", "Ta 0.70 2.27 0.09", "Ta -1.73 1.28 0.10"], "nearest_slab_atoms_ang": ["Cu -0.70 -2.53 -2.01", "Cu 1.97 -2.54 -2.03", "Cu 1.95 2.67 -2.01", "Cu -0.66 2.58 -1.97", "Cu 3.14 -1.39 -0.03", "Cu -0.76 0.01 -1.98", "Cu 4.36 0.00 -1.78", "Cu -3.24 0.03 -1.81", "Cu -3.19 -2.50 -1.90", "Cu 0.61 1.29 -3.67", "Cu -3.18 2.55 -1.89", "Cu 0.62 -1.21 -3.67", "Cu 3.12 1.26 -3.63", "Cu 3.14 -1.19 -3.67"]}}, "lone_adatom": {"binding_against_the_free_atom_eV": {"r²SCAN+rVV10": 4.6, "RPBE": 3.81, "PBEsol": 5.26}, "in_r²SCAN+rVV10": {"each_atom's_nearest_in_the_slab_ang": ["Cu 2.45, Cu 2.45, Cu 2.45, Cu 2.45"], "heights_over_the_clean_slab's_highest_atom_but_H_ang": [1.65], "largest_move_of_a_slab_atom_but_H_ang": 0.08, "bader_charge_e": 0.67, "atoms'_Hirshfeld_moments_muB": [1.3], "moment_of_the_cell_muB": 1.7, "work_function_eV": 3.97}}, "free_atom's_unpaired_electrons": {"r²SCAN+rVV10": 3.0, "RPBE": 3.0, "PBEsol": 3.0}, "bulk_metal_cohesive_energy_eV": {"r²SCAN+rVV10": 8.31, "RPBE": 7.48, "PBEsol": 8.93}, "clean_slab_in_r²SCAN+rVV10": {"work_function_eV": 4.6}, "other_runs": "Those of the lone adatom, the clean slab and the other references are in this pair's record of two atoms, and each smaller cluster's in its own.", "notes_on_the_results": {"doubts": ["With 6 Ta a learned potential gave a lower structure that came too near its periodic image, such as an endless chain, so a larger cell may hold a lower and longer shape.", "With 6 Ta a reacted structure lies lower in r²SCAN+rVV10, so the intact ones that the energies use are only metastable."]}, "run_times": ["search for a cluster's structures on the learned potential PET-MAD-S v1.6.0 (86 atoms): 342 s on 8 vCPUs (Intel Xeon).", "search for a cluster's structures on the learned potential PET-OMat-S v1.0.0 (86 atoms): 379 s on 8 vCPUs (AMD EPYC).", "r²SCAN+rVV10 points of a first look at a cluster (first steps chosen on PET-MAD-S v1.6.0, corrected to them), in the DFT code, 8 runs (86 atoms): 104 to 137 s each on 8 vCPUs (AMD EPYC).", "r²SCAN+rVV10 points of a first look at a cluster (first steps chosen on PET-OMat-S v1.0.0, corrected to them), in the DFT code, 4 runs (86 atoms): 100 to 126 s each on 8 vCPUs (AMD EPYC).", "r²SCAN+rVV10 points that relax a cluster (first steps chosen on PET-OMat-S v1.0.0, corrected to them), in the DFT code (86 atoms): 114 s on 8 vCPUs (AMD EPYC).", "r²SCAN+rVV10 points that relax a cluster, with the search for lower states (first steps chosen on PET-MAD-S v1.6.0, corrected to them), in the DFT code (86 atoms): 890 s on 16 vCPUs (AMD EPYC).", "r²SCAN+rVV10 points that relax a cluster, with the search for lower states (first steps chosen on PET-OMat-S v1.0.0, corrected to them), in the DFT code, 2 runs (86 atoms): 793 to 1,069 s each on 16 vCPUs (AMD EPYC).", "RPBE points that relax a cluster, with the search for lower states (first steps chosen on PET-MAD-S v1.6.0, corrected to them), in the DFT code (86 atoms): 1,973 s on 16 vCPUs (Intel Xeon).", "PBEsol points that relax a cluster, with the search for lower states (first steps chosen on PET-MAD-S v1.6.0, corrected to them), in the DFT code (86 atoms): 567 s on 16 vCPUs (AMD EPYC).", "r²SCAN+rVV10 single points of a cluster lifted off its slab, with the search for lower states, in the DFT code, 2 runs (6 atoms): 218 to 634 s each on 8 vCPUs (AMD EPYC).", "RPBE points that relax a cluster, with the search for lower states (first steps chosen on PET-OMat-S v1.0.0, corrected to them), in the DFT code (86 atoms): 537 s on 16 vCPUs (AMD EPYC).", "PBEsol points that relax a cluster, with the search for lower states (first steps chosen on PET-OMat-S v1.0.0, corrected to them), in the DFT code (86 atoms): 387 s on 16 vCPUs (Intel Xeon)."]}